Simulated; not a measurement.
{"series": "Single impacts of Ar on Si(111), with one Cl on each top Si atom, along the normal, aimed at a point 0.1 Å from the highest Si atom", "what_changes": "the impact's energy", "about": "These values are gathered from the members' own records, and the series may have further members that aren't given here. A pair of members is compared in the methods that have both. The methods disagree on it if two put it in opposite orders, each by more than any stated margin, and it's otherwise too close to tell if one is within that margin. Signs are counted likewise. A percentage is null where the mean size is within the margin. Agreement between methods doesn't show that they're right.", "quantities": [{"quantity": "the share of its energy that the projectile takes away, in %", "methods_and_checks": ["Each value is from one trajectory of a neutral atom into a slab at rest, by Born–Oppenheimer dynamics in VASP in the functional that is named. It hasn't been checked against measurements. The periodic cells are small, which can change what leaves and the damage. Such cells were tested against much larger ones with Ar, on a learned potential. Where either cell lost an atom off its top, both lost as many in about 70%. The counts of broken bonds differed by 28% of their mean. Bonds are judged by distance."], "members": [{"member": "25 eV", "note": "In r²SCAN: The Ar is reflected, and keeps 0.95 eV (3.8% of its energy). Nothing else leaves within 536 fs. Once relaxed, atoms of the slab that have moved by over 1 Å: 2 Si and 1 Cl (the deepest began 7.0 Å beneath the host's top). The furthest move is 5.50 Å. Bonds between its remaining atoms that are broken: 4 Si–Si and 1 Si–Cl. New ones: 5 Si–Si and 1 Si–Cl (2.11 to 2.75 Å).", "r²SCAN": 3.8}, {"member": "50 eV", "note": "In r²SCAN: The Ar is reflected, and keeps 1.21 eV (2.4% of its energy). Nothing else leaves within 328 fs. Once relaxed, atoms of the slab that have moved by over 1 Å: 2 Si and 1 Cl (the deepest began 7.0 Å beneath the host's top). The furthest move is 7.47 Å. Bonds between its remaining atoms that are broken: 4 Si–Si and 1 Si–Cl. New ones: 5 Si–Si and 1 Si–Cl (2.11 to 2.74 Å). Its own record lists a doubt.", "r²SCAN": 2.4}]}, {"quantity": "the projectile's greatest depth beneath the host's highest atom, in Å", "methods_and_checks": ["Each value is from one trajectory of a neutral atom into a slab at rest, by Born–Oppenheimer dynamics in VASP in the functional that is named. It hasn't been checked against measurements."], "members": [{"member": "25 eV", "r²SCAN": -3.23}, {"member": "50 eV", "note": "Its own record lists a doubt.", "r²SCAN": -2.98}]}, {"quantity": "the greatest kinetic energy of any of the slab's atoms, in eV", "methods_and_checks": ["Each value is from one trajectory of a neutral atom into a slab at rest, by Born–Oppenheimer dynamics in VASP in the functional that is named. It hasn't been checked against measurements."], "members": [{"member": "25 eV", "r²SCAN": 16.85}, {"member": "50 eV", "note": "Its own record lists a doubt.", "r²SCAN": 37.87}]}, {"quantity": "the potential energy at the step with the greatest force on the projectile, in eV", "methods_and_checks": ["Single points in VASP on structures from one r²SCAN trajectory for each member, counted from the slab at rest and the projectile far away. All the methods share those structures, and what an impact leaves is partly chance, so their agreement doesn't make a jump between members a trend. No such energy has been checked against a measurement."], "members": [{"member": "25 eV", "r²SCAN": 13.63, "r²SCAN+rVV10": 13.52, "PBEsol": 12.87, "RPBE": 13.7}, {"member": "50 eV", "note": "Its own record lists a doubt.", "r²SCAN": 26.82, "r²SCAN+rVV10": 26.69, "PBEsol": 25.75, "RPBE": 26.84}], "agreement": {"margin": 0.2, "all methods": {"on_each_member's_sign": {"agree": 2, "disagree": 0}, "on_each_pair's_order": {"agree": 1, "disagree": 0}}, "r²SCAN+rVV10 against r²SCAN": {"on_each_member's_sign": {"agree": 2, "disagree": 0}, "on_each_pair's_order": {"agree": 1, "disagree": 0}, "mean_difference": -0.12, "mean_absolute_difference_as_percent_of_the_mean_size": 0.6, "mean_absolute_difference_in_changes_between_members_as_percent_of_their_mean_size": 0.2}, "PBEsol against r²SCAN": {"on_each_member's_sign": {"agree": 2, "disagree": 0}, "on_each_pair's_order": {"agree": 1, "disagree": 0}, "mean_difference": -0.915, "mean_absolute_difference_as_percent_of_the_mean_size": 4.5, "mean_absolute_difference_in_changes_between_members_as_percent_of_their_mean_size": 2.4}, "RPBE against r²SCAN": {"on_each_member's_sign": {"agree": 2, "disagree": 0}, "on_each_pair's_order": {"agree": 1, "disagree": 0}, "mean_difference": 0.045, "mean_absolute_difference_as_percent_of_the_mean_size": 0.2, "mean_absolute_difference_in_changes_between_members_as_percent_of_their_mean_size": 0.4}}}, {"quantity": "the lasting energy of the relaxed slab and of all that left it, in eV", "methods_and_checks": ["Single points in VASP on structures from one r²SCAN trajectory for each member, counted from the slab at rest and the projectile far away. All the methods share those structures, and what an impact leaves is partly chance, so their agreement doesn't make a jump between members a trend. No such energy has been checked against a measurement. The periodic cells are small, which can change what leaves and the damage. Such cells were tested against much larger ones with Ar, on a learned potential. Where either cell lost an atom off its top, both lost as many in about 70%. The counts of broken bonds differed by 28% of their mean. Bonds are judged by distance."], "members": [{"member": "25 eV", "note": "One k-point couples the damage to its periodic images, so each method's value includes +0.17 eV, by which a shifted 2×2 mesh changes r²SCAN's on the same structures.", "r²SCAN": 7.14, "r²SCAN+rVV10": 7.07, "PBEsol": 5.89, "RPBE": 6.4}, {"member": "50 eV", "note": "One k-point couples the damage to its periodic images, so each method's value includes +0.25 eV, by which a shifted 2×2 mesh changes r²SCAN's on the same structures. Its own record lists a doubt.", "r²SCAN": 7.26, "r²SCAN+rVV10": 7.19, "PBEsol": 6.0, "RPBE": 6.59}], "agreement": {"margin": 0.3, "all methods": {"on_each_member's_sign": {"agree": 2, "disagree": 0}, "on_each_pair's_order": {"agree": 0, "disagree": 0, "too_close_to_tell": 1}}, "r²SCAN+rVV10 against r²SCAN": {"on_each_member's_sign": {"agree": 2, "disagree": 0}, "on_each_pair's_order": {"agree": 0, "disagree": 0, "too_close_to_tell": 1}, "mean_difference": -0.07, "mean_absolute_difference_as_percent_of_the_mean_size": 1.0, "mean_absolute_difference_in_changes_between_members_as_percent_of_their_mean_size": null}, "PBEsol against r²SCAN": {"on_each_member's_sign": {"agree": 2, "disagree": 0}, "on_each_pair's_order": {"agree": 0, "disagree": 0, "too_close_to_tell": 1}, "mean_difference": -1.25, "mean_absolute_difference_as_percent_of_the_mean_size": 17.4, "mean_absolute_difference_in_changes_between_members_as_percent_of_their_mean_size": null}, "RPBE against r²SCAN": {"on_each_member's_sign": {"agree": 2, "disagree": 0}, "on_each_pair's_order": {"agree": 0, "disagree": 0, "too_close_to_tell": 1}, "mean_difference": -0.705, "mean_absolute_difference_as_percent_of_the_mean_size": 9.8, "mean_absolute_difference_in_changes_between_members_as_percent_of_their_mean_size": null}}}]}